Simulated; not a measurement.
{"formula": "CmCd3P3", "space_group": "P6_3/mmc", "property": "magnetic ground state among collinear orders", "method": {"name": "r²SCAN", "program": "dft", "known_error": "On compounds of Ce, Yb and the actinides in our tests, it told rightly whether a magnet has a net moment or is an antiferromagnet in 29 of 41, and gave moments to 30 of 43 that have no magnetic order."}, "notes": ["The moments are spins alone, and a site's is that within a sphere whose radius is about 0.4 of its atom's shortest bond.", "The values with spin–orbit coupling rest on a further run, with no atom moved and the spins started along c. All the others leave it out.", "Nearly all the compounds of Cm from which the hull is built are copies of like elements' compounds, so a missing competing phase is likelier than usual."], "caution": "Some of these results are doubtful; see the notes after them.", "structure": {"cell": {"a": 4.26, "c": 21.01}, "sites": [["Cm", "2a", 0, 0, 0], ["Cd", "2c", "1/3", "2/3", 0.25], ["Cd", "4f", "1/3", "2/3", 0.6265], ["P", "2d", "1/3", "2/3", 0.75], ["P", "4f", "1/3", "2/3", 0.0759]], "relaxed_in": "r²SCAN", "starting_structure": "a guess, made by putting other elements into another crystal's structure, with its cell estimated from like compounds, by learned potentials and a fit to DFT's volumes"}, "values": {"magnetic_order": "antiferromagnetic", "kind_of_order_is_decided_in_this_method": true, "net_moment_μB_per_formula_unit": 0.0, "site_moments_μB": {"Cm": [6.73, -6.73]}, "with_spin_orbit": {"sizes_of_spin_moments_μB": {"Cm": 6.55}}, "without_it_on_the_same_k_points": {"sizes_of_spin_moments_μB": {"Cm": 6.72}}, "list_of_orders": [{"order": "spins opposed in 2/3 of the Cm–Cm pairs at 4.26 Å, 2/3 at 7.38 Å and half at 10.50 Å", "energy_meV_per_magnetic_atom": -14.2}, {"order": "spins opposed in 2/3 of the Cm–Cm pairs at 4.26 Å, 2/3 at 7.38 Å and none at 10.50 Å", "energy_meV_per_magnetic_atom": -14.2}, {"order": "the ground state's order (spins opposed in 2/3 of the Cm–Cm pairs at 4.26 Å, 2/3 at 7.38 Å and all at 10.50 Å)", "energy_meV_per_magnetic_atom": -14.2}, {"order": "spins opposed in 2/3 of the Cm–Cm pairs at 4.26 Å, 1/3 at 7.38 Å and none at 10.50 Å", "energy_meV_per_magnetic_atom": -12.2}, {"order": "parallel spins", "energy_meV_per_magnetic_atom": 0}]}, "ground_state": {"method": "r²SCAN", "program": "dft", "energy_above_hull_meV_per_atom": 0}, "notes_on_the_results": {"notes": ["By their coarse meshes of k-points, the list's energies can be several meV off.", "Spins are opposed in 2/3 of the Cm–Cm pairs at 4.26 Å. The spins form alternating (102) layers, 3.5 Å apart.", "This is the lowest state found from seven collinear starts. The list's distances and energies, per Cm, are from rougher runs with fewer k-points, on the structure relaxed from parallel spins. With the full k-points, and relaxed only where that promised a gain, this state lies 12.1 meV per Cm below parallel spins. Relaxing this order promised next to no gain, so its structure is the one to which the parallel start relaxed. The list leaves out further states, from 0.0 up.", "At its size, the gap in r²SCAN is typically 20 to 40% too narrow, by our tests, and can be under half the real one."]}}